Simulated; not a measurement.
{"material": "Cmcm ZrSi₂(010) on F-43m CdSe(110)", "family": "metals on semiconductors and insulators", "design": {"substrate": "CdSe F-43m", "film": "ZrSi2", "fit": 1}, "method": "One abrupt interface between two stoichiometric slabs in vacuum, at 0 K, with the film strained to the substrate. Indices are on the axes of each space group's standard setting. Each crystal was relaxed beforehand in r²SCAN+rVV10 in VASP. The learned potential PET-MAD ranked its faces and endings, and with D3 chose the arrangement, and but for magnetic metals and some other magnets set the film's thinning and inner displacements and each slab's far face, which DFT holds as they are. r²SCAN+rVV10 in our DFT code (PAW, 480 eV, dipole correction) relaxed up to 6 Å on each side of the interface, and the same atoms of each slab alone, for up to three pairs of endings. The values are those of the pair with the highest work of separation less the cost of its two cuts, which is the potential's less what the bare slabs gain in DFT. Band edges are those of the unstrained bulk crystals in HSE06, plus any spin–orbit shift from r²SCAN in VASP, lined up by the atoms' potentials in each slab's middle, and followed to the interface along any field there.", "check_against_measurements": {"summary": "The barriers were compared with published measurements on 249 pairs, whatever face was measured and with a pair's two barriers related by its measured gap, and were 0.45 eV off for electrons and 0.53 for holes (root mean square), with the largest misses on wide gaps. Their differences between two substrates under one metal beat predicting none, though for electrons only narrowly without the gaps of over 5 eV, but those between two metals on one substrate didn't: they were 0.44 eV off against 0.38, though 70% of those measured at 0.2 eV or more had the right sign. The works were compared with those of 62 pairs, mostly from liquid drops on ceramics or glass and then raised by 28% (the median by which the solid metals' calculated surface energies exceed their liquids' measured surface tensions), and were 0.76 J/m² too high on average, most of all on nitrides, SiC and diamond, and their differences were worse than predicting none (1.04 against 0.54 J/m²). The dipole is unchecked. Where two metals' barriers were calculated to differ by 0.65 eV or more, the measured difference was typically a third of that, so a ranking of metals is the calculation's, and may not hold in real contacts. The 25 electron barriers that were calculated at 0.6 eV or less, with 1.5 eV or more for holes, were 0.5 eV too low on average. About a fifth of the library was added after this comparison: most of its magnets, ordered alloys and semimetals, every crystal of over 24 atoms, and those with Pr, Nd or a noble gas. Eleven electron barriers with those metals, seven of them Cr's, were then 0.77 eV off, or 0.43 without Cr on BN, which was 2.2 eV too low. Three more were stopped unfinished.", "properties": {"electron barrier": {"bar": "missed, with an error in a change of substrate of 0.63 eV, against a bar of 0.40 and 1.31 for predicting no change", "least_change_taken_as_resolved": "0.65 eV"}, "hole barrier": {"bar": "missed, with an error in a change of substrate of 0.80 eV, against a bar of 0.40 and 1.71 for predicting no change", "least_change_taken_as_resolved": "0.8 eV"}}, "failed": {"a barrier's change between two metals on one substrate": "an error of 0.44 eV, against a bar of 0.40 and 0.38 for predicting no change", "work of separation": "an error in a change of 1.04 J/m², against a bar of 0.45 and 0.54 for predicting no change"}}, "known_limit": "Against measurements of liquid metals on crystals with a gap, this method's works of separation did worse than predicting no change. They are those of ideal, clean faces, and can be many times the measured ones, above all on diamond, SiC and nitrides. Our DFT code often warns that a k-mesh, which is shifted off Γ, lacks the crystal's symmetry. For 107 bulk crystals with that warning, the HSE06 gaps were within 0.1 eV of VASP's. Its effect on the slabs is untested.", "warnings": ["Nothing tests how far the two crystals would react in time, or whether this interface could be grown. Other faces, endings or oxygen contents can give very different values."], "caution": "Some of these results are doubtful; see the notes after them.", "substrate": {"formula": "CdSe", "space_group": "F-43m", "lattice_lengths_A": [6.111, 6.111, 6.111], "face": "(110)", "cells_in_the_ending": 1, "outer_planes_before_relaxing": "CdSe, CdSe at 2.2 Å", "on_the_relaxed_bare_face": "each element's outermost atom lies at a depth of 0.0 Å for Se and 0.7 Å for Cd", "hse06_gap_eV": 1.39, "r2scan_rvv10_gap_without_spin_orbit_coupling_eV": 1.01, "spin_orbit_coupling_included": true, "bare_ionisation_energy_eV": 6.18, "bare_electron_affinity_eV": 4.79}, "film": {"formula": "ZrSi2", "space_group": "Cmcm", "lattice_lengths_A": [3.682, 14.811, 3.664], "face": "(010)", "cells_in_the_ending": 1, "outer_planes_before_relaxing": "Zr, Si at 0.8 Å, Si at 2.3 Å", "on_the_relaxed_bare_face": "each element's outermost atom lies at a depth of 0.0 Å for Zr and 0.4 Å for Si", "note": "The lattice lengths are the unstrained crystal's, and the bare levels the strained film's.", "bare_work_function_eV": 3.39}, "fit": "6 cells of ZrSi₂(010) on 3 of CdSe(110), with [100] along [1-1-2], in 79.2 Å² and 138 atoms; the film is strained by +1.6% and −3.7% in the plane and +0.9% along its normal", "values": {"electron_barrier_eV": -0.15, "hole_barrier_eV": 1.54, "work_of_separation_J_per_m2": 1.58, "shortest_distance_across_A": 2.62, "interface_dipole_eV": -1.26}, "standard_errors": {"electron_barrier_eV": 0.2, "hole_barrier_eV": 0.2, "interface_dipole_eV": 0.2}, "definitions": {"electron_barrier_eV": "The substrate's conduction edge less the Fermi level.", "hole_barrier_eV": "The Fermi level less the substrate's valence edge.", "work_of_separation_J_per_m2": "The energy to part the interface into two relaxed slabs, with the film still strained.", "shortest_distance_across_A": "The shortest distance between an atom of the substrate and one of the film.", "interface_dipole_eV": "How far joining raises the film's levels against the substrate's, from where a common vacuum level puts them.", "standard_errors": "Rough allowances for tied endings, a field in a slab, charge in r²SCAN's bands or a semimetal's gap on the k-mesh. They aren't statistical, and leave out the method's own error."}, "search": ["the learned potential PET-MAD, with D3's dispersion, relaxed 30 placings of 3 pairs of endings, and has a work of separation of 1.59 J/m² for this one", "CdSe ends, before relaxing and in one cell of its face, in CdSe, CdSe at 2.2 Å", "ZrSi₂ ends, before relaxing and in one cell of its face, in Zr, Si at 0.8 Å, Si at 2.3 Å"], "other_endings": ["in the same DFT with ZrSi₂ ending in Si, Zr at 0.8 Å, Si₂ at 2.9 Å, which ranks 0.60 J/m² behind: electron barrier −0.19 eV, hole barrier 1.58 eV, dipole −0.29 eV and work of separation 0.86 J/m², with a bare work function of 4.31 eV for ZrSi₂ and Si–Se nearest across (its joined cell's furthest atom, of Cd, moved 0.96 Å; less sure, for charge in r²SCAN's own bands and a negative barrier)", "in the same DFT with ZrSi₂ ending in Si₂, Zr at 2.1 Å, Si at 2.9 Å, which ranks 0.72 J/m² behind: electron barrier −0.25 eV, hole barrier 1.64 eV, dipole +0.91 eV and work of separation 0.86 J/m², with a bare work function of 5.45 eV for ZrSi₂ and Si–Se nearest across (its joined cell's furthest atom, of Si, moved 0.87 Å; less sure, for charge in r²SCAN's own bands and a negative barrier)"], "bonding": "shortest distance across 2.62 Å (Zr–Se, the film's atom first); contacts within 1.17 times their covalent radii and 0.7 Å of both atoms' shortest: Zr–Se 7.6 per nm² at 2.62–2.88 Å, Zr–Cd 7.6 per nm² at 2.92–3.41 Å", "structure": {"cell_A": [[4.321, 6.111, 0.0], [-8.642, 6.111, 0.0], [0.0, 0.0, 50.4]], "symbols": "Cd Se Cd Se Cd Se Cd Se Cd Se Cd Se Cd Se Cd Se Cd Se Cd Se Cd Se Cd Se Cd Se Cd Se Cd Se Cd Se Cd Se Cd Se Cd Se Cd Se Cd Se Cd Se Cd Se Cd Se Cd Se Cd Se Cd Se Cd Se Cd Se Cd Se Cd Se Cd Se Cd Se Si Si Zr Si Si Zr Si Si Zr Si Si Zr Si Si Zr Si Si Zr Si Si Zr Si Si Zr Si Si Zr Si Si Zr Si Si Zr Si Si Zr Si Si Zr Si Si Zr Si Si Zr Si Si Zr Si Si Zr Si Si Zr Si Si Zr Si Si Zr Si Si Zr Si Si Zr Si Si Zr Si Si Zr", "substrate_atoms": 66, "positions_from_the_learned_potential_A": [[-4.32, 6.59, 7.48], [-2.15, 7.8, 6.75], [-2.16, 9.18, 8.97], [-4.32, 10.71, 9.14], [-4.32, 6.15, 11.3], [-2.16, 7.68, 11.21], [-2.16, 9.17, 13.4], [-4.32, 10.69, 13.4], [-4.32, 6.11, 15.57], [-2.16, 7.64, 15.57], [-2.16, 9.17, 17.73], [-4.32, 10.69, 17.73], [-4.32, 6.11, 19.89], [-2.16, 7.64, 19.89], [-2.16, 9.17, 22.05], [-4.32, 10.69, 22.05], [-4.38, 6.01, 24.25], [-2.25, 7.58, 24.2], [-2.27, 8.87, 26.49], [-4.16, 10.74, 26.18], [-4.97, 5.47, 28.69], [-2.8, 7.28, 28.66], [0.0, 0.48, 7.48], [-6.48, 7.8, 6.75], [2.17, 3.07, 8.97], [0.0, 4.6, 9.14], [0.01, 0.04, 11.3], [-6.48, 7.68, 11.21], [2.16, 3.06, 13.4], [-0.0, 4.58, 13.4], [0.0, 0.0, 15.57], [-6.48, 7.64, 15.57], [2.16, 3.06, 17.73], [-0.0, 4.58, 17.73], [-0.0, 0.0, 19.89], [-6.48, 7.64, 19.89], [2.16, 3.06, 22.05], [-0.0, 4.58, 22.05], [0.03, 0.12, 24.09], [-6.43, 7.69, 24.25], [2.19, 3.33, 26.18], [-0.03, 4.74, 26.26], [-3.91, 11.58, 28.65], [-6.17, 9.27, 28.84], [0.0, 6.59, 7.48], [-2.15, 1.69, 6.75], [-2.16, 3.07, 8.97], [-4.32, 4.6, 9.14], [0.01, 6.15, 11.3], [-2.16, 1.57, 11.21], [-2.16, 3.06, 13.4], [-4.32, 4.58, 13.4], [0.0, 6.11, 15.57], [2.16, 7.64, 15.57], [-2.16, 3.06, 17.73], [-4.32, 4.58, 17.73], [0.0, 6.11, 19.89], [-2.16, 1.53, 19.89], [-2.16, 3.06, 22.05], [-4.32, 4.58, 22.05], [-0.0, 6.23, 24.09], [-2.14, 1.59, 24.27], [-2.12, 3.17, 26.41], [-4.47, 4.38, 26.34], [0.23, 5.8, 28.64], [-2.39, 1.88, 28.73], [-2.66, 4.69, 43.65], [-5.18, 4.18, 43.62], [-4.1, 5.71, 41.44], [-3.74, 3.16, 40.72], [-3.02, 7.24, 39.13], [-2.67, 4.69, 38.33], [-1.58, 6.22, 36.2], [-4.1, 5.71, 36.16], [-5.18, 4.18, 34.04], [-2.67, 4.69, 33.17], [-4.11, 5.7, 31.59], [-1.62, 6.26, 30.96], [-0.5, 7.75, 43.65], [-3.02, 7.23, 43.62], [-1.94, 8.76, 41.44], [-1.58, 6.22, 40.72], [-5.19, 4.18, 39.13], [-0.5, 7.75, 38.33], [-3.74, 3.16, 36.2], [-1.94, 8.77, 36.16], [-3.02, 7.24, 34.04], [-0.51, 7.76, 33.17], [-1.94, 8.8, 31.59], [-3.7, 3.12, 30.89], [-5.54, 6.73, 43.65], [-8.06, 6.22, 43.62], [-6.98, 7.74, 41.44], [-6.62, 5.2, 40.72], [-5.91, 9.27, 39.13], [-5.55, 6.73, 38.33], [-4.46, 8.26, 36.2], [-6.98, 7.75, 36.16], [-8.07, 6.22, 34.04], [-5.52, 6.73, 33.2], [-6.99, 7.74, 31.66], [-4.46, 8.24, 30.76], [-3.38, 9.79, 43.65], [-5.9, 9.27, 43.62], [-4.82, 10.8, 41.44], [-4.46, 8.25, 40.72], [-8.07, 6.22, 39.13], [-3.39, 9.78, 38.33], [-6.62, 5.2, 36.2], [-4.82, 10.8, 36.16], [-5.9, 9.27, 34.04], [-3.39, 9.76, 33.2], [-4.83, 10.8, 31.63], [-6.64, 5.22, 31.09], [0.22, 2.66, 43.65], [-2.3, 2.14, 43.62], [-1.22, 3.67, 41.44], [-0.86, 1.12, 40.72], [-0.14, 5.2, 39.13], [0.22, 2.65, 38.33], [1.3, 4.18, 36.2], [-1.22, 3.67, 36.16], [-2.31, 2.15, 34.04], [0.2, 2.66, 33.2], [-1.22, 3.7, 31.6], [1.31, 4.15, 30.98], [2.38, 5.71, 43.65], [-0.14, 5.2, 43.62], [0.94, 6.73, 41.44], [1.3, 4.18, 40.72], [-2.3, 2.14, 39.13], [2.38, 5.71, 38.33], [-0.86, 1.13, 36.2], [0.94, 6.73, 36.16], [-0.15, 5.21, 34.03], [2.38, 5.71, 33.21], [0.92, 6.7, 31.62], [-0.89, 1.14, 30.95]], "relaxed_positions_A": [[-4.32, 6.59, 7.48], [-2.15, 7.8, 6.75], [-2.16, 9.18, 8.97], [-4.32, 10.71, 9.14], [-4.32, 6.15, 11.3], [-2.16, 7.68, 11.21], [-2.16, 9.17, 13.4], [-4.32, 10.69, 13.4], [-4.32, 6.11, 15.57], [-2.16, 7.64, 15.57], [-2.16, 9.17, 17.73], [-4.32, 10.69, 17.73], [-4.32, 6.11, 19.89], [-2.16, 7.64, 19.89], [-2.16, 9.17, 22.05], [-4.32, 10.69, 22.05], [-4.38, 5.99, 24.28], [-2.26, 7.58, 24.18], [-2.26, 8.87, 26.49], [-4.17, 10.73, 26.15], [-5.04, 5.58, 28.7], [-2.79, 7.28, 28.63], [0.0, 0.48, 7.48], [-6.48, 7.8, 6.75], [2.17, 3.07, 8.97], [0.0, 4.6, 9.14], [0.01, 0.04, 11.3], [-6.48, 7.68, 11.21], [2.16, 3.06, 13.4], [0.0, 4.58, 13.4], [0.0, 0.0, 15.57], [-6.48, 7.64, 15.57], [2.16, 3.06, 17.73], [0.0, 4.58, 17.73], [0.0, 0.0, 19.89], [-6.48, 7.64, 19.89], [2.16, 3.06, 22.05], [0.0, 4.58, 22.05], [0.03, 0.13, 24.09], [-6.43, 7.68, 24.23], [2.19, 3.34, 26.16], [-0.05, 4.71, 26.19], [-3.85, 11.39, 28.68], [-6.22, 9.22, 28.83], [0.0, 6.59, 7.48], [-2.15, 1.69, 6.75], [-2.16, 3.07, 8.97], [-4.32, 4.6, 9.14], [0.01, 6.15, 11.3], [-2.16, 1.57, 11.21], [-2.16, 3.06, 13.4], [-4.32, 4.58, 13.4], [0.0, 6.11, 15.57], [2.16, 7.64, 15.57], [-2.16, 3.06, 17.73], [-4.32, 4.58, 17.73], [0.0, 6.11, 19.89], [-2.16, 1.53, 19.89], [-2.16, 3.06, 22.05], [-4.32, 4.58, 22.05], [-0.01, 6.26, 24.07], [-2.15, 1.6, 24.26], [-2.15, 3.15, 26.45], [-4.48, 4.39, 26.37], [0.21, 5.77, 28.59], [-2.36, 1.9, 28.8], [-2.65, 4.69, 43.71], [-5.17, 4.18, 43.68], [-4.09, 5.71, 41.5], [-3.73, 3.16, 40.78], [-3.01, 7.24, 39.19], [-2.65, 4.69, 38.39], [-1.57, 6.22, 36.25], [-4.09, 5.71, 36.22], [-5.18, 4.18, 34.09], [-2.67, 4.7, 33.22], [-4.09, 5.7, 31.56], [-1.58, 6.25, 30.91], [-0.49, 7.75, 43.71], [-3.01, 7.23, 43.68], [-1.93, 8.76, 41.5], [-1.57, 6.22, 40.78], [-5.17, 4.18, 39.19], [-0.49, 7.75, 38.39], [-3.73, 3.16, 36.25], [-1.93, 8.77, 36.22], [-3.01, 7.24, 34.08], [-0.51, 7.78, 33.23], [-1.94, 8.79, 31.59], [-3.7, 3.11, 30.99], [-5.53, 6.73, 43.71], [-8.05, 6.22, 43.68], [-6.97, 7.74, 41.5], [-6.61, 5.2, 40.78], [-5.89, 9.27, 39.19], [-5.54, 6.73, 38.39], [-4.45, 8.26, 36.25], [-6.97, 7.75, 36.22], [-8.05, 6.22, 34.09], [-5.51, 6.72, 33.22], [-6.97, 7.75, 31.68], [-4.47, 8.24, 30.76], [-3.37, 9.79, 43.71], [-5.89, 9.27, 43.68], [-4.81, 10.8, 41.5], [-4.45, 8.25, 40.78], [-8.06, 6.22, 39.19], [-3.37, 9.78, 38.39], [-6.61, 5.2, 36.25], [-4.81, 10.8, 36.22], [-5.89, 9.27, 34.08], [-3.36, 9.77, 33.24], [-4.82, 10.79, 31.67], [-6.64, 5.23, 31.16], [0.23, 2.66, 43.71], [-2.29, 2.14, 43.68], [-1.21, 3.67, 41.5], [-0.85, 1.13, 40.78], [-0.13, 5.2, 39.19], [0.23, 2.66, 38.39], [1.31, 4.18, 36.25], [-1.21, 3.67, 36.22], [-2.3, 2.15, 34.08], [0.22, 2.66, 33.26], [-1.2, 3.71, 31.67], [1.32, 4.18, 30.96], [2.39, 5.71, 43.71], [-0.13, 5.2, 43.68], [0.95, 6.73, 41.5], [1.31, 4.18, 40.78], [-2.29, 2.15, 39.19], [2.39, 5.71, 38.39], [-0.85, 1.13, 36.25], [0.95, 6.73, 36.22], [-0.14, 5.21, 34.07], [2.4, 5.7, 33.29], [0.93, 6.7, 31.72], [-0.89, 1.13, 30.97]], "largest_force_eV_per_A": 0.075}, "notes_on_the_results": {"warnings": ["The Fermi level has reached r²SCAN's own conduction band, whose carriers hold it back, so the barriers are less sure. The edges are read just behind the relaxed atoms.", "A negative barrier's size isn't reliable, since the edges were corrected after the charge had settled, and the k-mesh misses the band's extremum. It means that there is little or no barrier, and that the other is about the gap.", "The joined cell has rearranged, moving an atom of Se in CdSe by 1.6 Å, and another search could end elsewhere."]}, "run_times": ["structure search with the learned potential PET-MAD and D3 (138 atoms): 210 s on 16 vCPUs (Intel Xeon).", "r²SCAN+rVV10 potentials and edges of a bulk crystal in our DFT code (2 atoms): 6 s on 16 vCPUs (Intel Xeon).", "HSE06 band edges of a bulk crystal in our DFT code (2 atoms): 11 s on 16 vCPUs (Intel Xeon).", "r²SCAN+rVV10 relaxation of a slab in our DFT code, 7 runs (66 to 138 atoms): 32 to 909 s each on 16 vCPUs (AMD EPYC, Intel Xeon).", "r²SCAN+rVV10 single point of a slab in our DFT code, 7 runs (66 to 138 atoms): 22 to 539 s each on 16 vCPUs (AMD EPYC, Intel Xeon)."]}